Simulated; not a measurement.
{"material": "F-43m AlP(110) on Pmn2₁ AgCd₂GaS₄(100)", "family": "junctions of semiconductors and insulators", "design": {"substrate": "AgCd2GaS4", "film": "AlP", "fit": 1}, "method": "One abrupt interface between two stoichiometric slabs in vacuum, at 0 K, with the film strained to the substrate. Indices are on the axes of each space group's standard setting. Each crystal was relaxed beforehand in r²SCAN+rVV10 in VASP. The learned potential PET-MAD ranked its faces and endings, and with D3 chose the arrangement, and but for magnetic metals and some other magnets set the film's thinning and inner displacements and each slab's far face, which DFT holds as they are. r²SCAN+rVV10 in our DFT code (PAW, 480 eV, dipole correction) relaxed up to 6 Å on each side of the interface, and the same atoms of each slab alone, for up to three pairs of endings. The values are those of the pair with the highest work of separation less the cost of its two cuts, which is the potential's less what the bare slabs gain in DFT. Band edges are those of the unstrained bulk crystals in HSE06, plus any spin–orbit shift from r²SCAN in VASP, lined up by the atoms' potentials in each slab's middle, and followed to the interface along any field there.", "check_against_measurements": {"summary": "The valence offsets were compared with published measurements on 103 pairs, whatever face was measured, and the conduction offsets on 40, many of them derived from measured gaps. They were 0.91 and 0.93 eV off (root mean square). Half of the valence offsets were within 0.38 eV, but 19 missed by over 1 eV, and the worst by 3.9 eV. Sorted afterwards, those with a face that is said to be made neutral by a partly filled plane, or with a warning of a field, did no better than predicting no change, and those with a gap of over 6 eV were about 1.2 eV off. The work and the dipole are unchecked. About a fifth of the library was added after this comparison: most of its magnets, ordered alloys and semimetals, every crystal of over 24 atoms, and those with Pr, Nd or a noble gas.", "properties": {"valence offset": {"bar": "missed, with a mean error in a change of 0.92 eV, against a bar of 0.35 and 1.76 for predicting no change", "least_change_taken_as_resolved": "0.95 eV"}, "conduction offset": {"bar": "missed, with a mean error in a change of 0.70 eV, against a bar of 0.35 and 1.42 for predicting no change", "least_change_taken_as_resolved": "0.95 eV"}}}, "known_limit": "Our DFT code often warns that a k-mesh, which is shifted off Γ, lacks the crystal's symmetry. For 107 bulk crystals with that warning, the HSE06 gaps were within 0.1 eV of VASP's. Its effect on the slabs is untested.", "warnings": ["Nothing tests how far the two crystals would react in time, or whether this interface could be grown. Other faces, endings or oxygen contents can give very different values."], "caution": "Some of these results are doubtful; see the notes after them.", "substrate": {"formula": "AgCd2GaS4", "space_group": "Pmn2_1", "lattice_lengths_A": [8.135, 6.902, 6.609], "face": "(100)", "cells_in_the_ending": 1, "outer_planes_before_relaxing": "AgGaS₂, Cd₂S₂ at 2.0 Å", "on_the_relaxed_bare_face": "each element's outermost atom lies at a depth of 0.0 Å for S, 0.7 Å for Ag, 0.7 Å for Ga and 2.1 Å for Cd", "hse06_gap_eV": 2.23, "r2scan_rvv10_gap_without_spin_orbit_coupling_eV": 1.56, "spin_orbit_coupling_included": true, "bare_ionisation_energy_eV": 6.6, "bare_electron_affinity_eV": 4.38}, "film": {"formula": "AlP", "space_group": "F-43m", "lattice_lengths_A": [5.464, 5.464, 5.464], "face": "(110)", "cells_in_the_ending": 1, "outer_planes_before_relaxing": "AlP, AlP at 1.9 Å", "on_the_relaxed_bare_face": "each element's outermost atom lies at a depth of 0.0 Å for P and 0.6 Å for Al", "note": "The lattice lengths are the unstrained crystal's, and the bare levels the strained film's.", "hse06_gap_eV": 2.27, "r2scan_rvv10_gap_without_spin_orbit_coupling_eV": 1.86, "spin_orbit_coupling_included": false, "bare_ionisation_energy_eV": 6.5, "bare_electron_affinity_eV": 4.23}, "fit": "6 cells of AlP(110) on 3 of AgCd₂GaS₄(100), with [1-1-2] along [010], in 136.9 Å² and 264 atoms; the film is strained by +4.8% and +3.1% in the plane and −1.8% along its normal", "values": {"valence_offset_eV": 0.07, "conduction_offset_eV": 0.11, "work_of_separation_J_per_m2": 0.98, "shortest_distance_across_A": 2.17, "interface_dipole_eV": -0.03, "alignment": "between types I and II, as the two valence edges are nearly level"}, "standard_errors": {}, "definitions": {"valence_offset_eV": "The film's valence edge less the substrate's.", "conduction_offset_eV": "The film's conduction edge less the substrate's.", "work_of_separation_J_per_m2": "The energy to part the interface into two relaxed slabs, with the film still strained.", "shortest_distance_across_A": "The shortest distance between an atom of the substrate and one of the film.", "interface_dipole_eV": "How far joining raises the film's levels against the substrate's, from where a common vacuum level puts them."}, "search": ["the learned potential PET-MAD, with D3's dispersion, relaxed 64 placings of 2 pairs of endings, and has a work of separation of 0.96 J/m² for this one", "AgCd₂GaS₄ ends, before relaxing and in one cell of its face, in AgGaS₂, Cd₂S₂ at 2.0 Å", "AlP ends, before relaxing and in one cell of its face, in AlP, AlP at 1.9 Å"], "other_endings": ["in the same DFT with AgCd₂GaS₄ ending in Cd₂S₂, AgGaS₂ at 2.2 Å, which ranks 0.08 J/m² behind: valence offset +0.00 eV, conduction offset +0.04 eV, dipole −0.07 eV and work of separation 0.90 J/m², with a bare ionisation energy of 6.57 eV for AgCd₂GaS₄ and P–S nearest across (its joined cell's furthest atom, of Cd, moved 1.15 Å)"], "bonding": "shortest distance across 2.17 Å (P–S, the film's atom first); contacts within 1.17 times their covalent radii and 0.7 Å of both atoms' shortest: P–S 0.7 per nm² at 2.17 Å, Al–S 3.7 per nm² at 2.28–2.39 Å, P–Ga 1.5 per nm² at 2.31–2.33 Å, P–Ag 2.2 per nm² at 2.44–2.46 Å, Al–Ga 0.7 per nm² at 2.47 Å, Al–Ag 0.7 per nm² at 2.99 Å", "structure": {"cell_A": [[0.0, 6.902, 0.0], [-19.827, 0.0, 0.0], [0.0, 0.0, 56.0]], "symbols": "S Cd Cd S Ag Ga S S S Cd Cd S Ag Ga S S S Cd Cd S Ag Ga S S S Cd Cd S Ag Ga S S S Cd Cd S Ag Ga S S S Cd Cd S Ag Ga S S S Cd Cd S Ag Ga S S S Cd Cd S Ag Ga S S S Cd Cd S Ag Ga S S S Cd Cd S Ag Ga S S S Cd Cd S Ag Ga S S S Cd Cd S Ag Ga S S S Cd Cd S Ag Ga S S S Cd Cd S Ag Ga S S S Cd Cd S Ag Ga S S S Cd Cd S Ag Ga S S S Cd Cd S Ag Ga S S S Cd Cd S Ag Ga S S Al P Al P Al P Al P Al P Al P Al P Al P Al P Al P Al P Al P Al P Al P Al P Al P Al P Al P Al P Al P Al P Al P Al P Al P Al P Al P Al P Al P Al P Al P Al P Al P Al P Al P Al P Al P Al P Al P Al P Al P Al P Al P Al P Al P Al P Al P Al P Al P Al P Al P Al P Al P Al P Al P Al P Al P Al P Al P Al P Al P", "substrate_atoms": 144, "positions_from_the_learned_potential_A": [[-10.53, 4.9, 7.07], [-9.68, 2.83, 8.0], [-12.76, 4.5, 7.93], [-7.28, 2.27, 7.63], [-9.98, 5.63, 9.42], [-13.17, 1.25, 9.51], [-7.38, 6.01, 9.52], [-10.88, 1.21, 9.51], [-7.33, 2.26, 11.43], [-13.18, 4.69, 11.53], [-9.87, 2.22, 11.59], [-10.64, 4.65, 11.69], [-13.21, 1.11, 13.59], [-9.9, 5.69, 13.59], [-10.68, 0.93, 13.59], [-7.63, 5.68, 13.59], [-10.65, 4.67, 15.49], [-9.88, 2.24, 15.6], [-13.19, 4.66, 15.65], [-7.35, 2.24, 15.76], [-9.91, 5.79, 17.66], [-13.21, 1.21, 17.66], [-7.37, 5.97, 17.66], [-10.93, 1.23, 17.66], [-7.35, 2.24, 19.55], [-13.19, 4.66, 19.67], [-9.88, 2.24, 19.71], [-10.65, 4.67, 19.83], [-13.21, 1.11, 21.72], [-9.9, 5.69, 21.72], [-10.68, 0.93, 21.72], [-7.63, 5.68, 21.72], [-10.65, 4.67, 23.62], [-9.88, 2.24, 23.74], [-13.19, 4.66, 23.78], [-7.35, 2.24, 23.9], [-9.95, 6.05, 25.62], [-13.2, 1.4, 25.85], [-7.39, 5.91, 25.83], [-10.92, 1.49, 25.89], [-7.32, 2.17, 27.69], [-13.28, 5.09, 28.01], [-9.76, 2.81, 27.72], [-10.74, 5.14, 27.98], [-13.35, 2.4, 30.03], [-10.06, 6.18, 29.85], [-10.76, 1.6, 29.67], [-7.77, 5.51, 29.92], [-3.92, 4.9, 7.07], [-3.07, 2.83, 8.0], [-6.15, 4.5, 7.93], [-0.67, 2.27, 7.63], [-3.38, 5.63, 9.42], [-6.56, 1.25, 9.51], [-0.77, 6.01, 9.52], [-4.27, 1.21, 9.51], [-0.72, 2.26, 11.43], [-6.58, 4.69, 11.53], [-3.26, 2.22, 11.59], [-4.03, 4.65, 11.69], [-6.6, 1.11, 13.59], [-3.29, 5.69, 13.59], [-4.07, 0.93, 13.59], [-1.02, 5.68, 13.59], [-4.04, 4.67, 15.49], [-3.27, 2.24, 15.6], [-6.58, 4.66, 15.65], [-0.74, 2.24, 15.76], [-3.3, 5.79, 17.66], [-6.6, 1.21, 17.66], [-0.76, 5.97, 17.66], [-4.32, 1.23, 17.66], [-0.74, 2.24, 19.55], [-6.58, 4.66, 19.67], [-3.27, 2.24, 19.71], [-4.04, 4.67, 19.83], [-6.6, 1.11, 21.72], [-3.29, 5.69, 21.72], [-4.07, 0.93, 21.72], [-1.02, 5.68, 21.72], [-4.04, 4.67, 23.62], [-3.27, 2.24, 23.74], [-6.58, 4.66, 23.78], [-0.74, 2.24, 23.9], [-3.21, 5.65, 25.86], [-6.62, 1.17, 25.77], [-0.68, 5.8, 25.91], [-4.34, 1.03, 25.69], [-0.76, 1.99, 27.57], [-6.56, 4.61, 27.84], [-3.27, 1.75, 27.85], [-4.04, 4.18, 27.81], [-6.54, 0.97, 29.9], [-3.38, 4.68, 29.88], [-4.07, 0.23, 29.71], [-1.18, 3.96, 30.19], [-17.14, 4.9, 7.07], [-16.29, 2.83, 8.0], [-19.37, 4.5, 7.93], [-13.89, 2.27, 7.63], [-16.59, 5.63, 9.42], [-19.78, 1.25, 9.51], [-13.99, 6.01, 9.52], [-17.49, 1.21, 9.51], [-13.94, 2.26, 11.43], [-19.79, 4.69, 11.53], [-16.48, 2.22, 11.59], [-17.25, 4.65, 11.69], [-19.82, 1.11, 13.59], [-16.51, 5.69, 13.59], [-17.29, 0.93, 13.59], [-14.24, 5.68, 13.59], [-17.26, 4.67, 15.49], [-16.49, 2.24, 15.6], [-19.8, 4.66, 15.65], [-13.96, 2.24, 15.76], [-16.51, 5.79, 17.66], [-19.82, 1.21, 17.66], [-13.98, 5.97, 17.66], [-17.54, 1.23, 17.66], [-13.96, 2.24, 19.55], [-19.8, 4.66, 19.67], [-16.49, 2.24, 19.71], [-17.26, 4.67, 19.83], [-19.82, 1.11, 21.72], [-16.51, 5.69, 21.72], [-17.29, 0.93, 21.72], [-14.24, 5.68, 21.72], [-17.26, 4.67, 23.62], [-16.49, 2.24, 23.74], [-19.8, 4.66, 23.78], [-13.96, 2.24, 23.9], [-16.42, 5.91, 25.65], [-19.78, 1.07, 25.7], [-13.9, 6.13, 25.78], [-17.52, 1.32, 25.84], [-14.06, 2.68, 27.55], [-19.77, 4.41, 27.98], [-16.56, 2.59, 27.84], [-17.3, 5.02, 27.92], [-0.37, 0.52, 29.55], [-16.55, 5.92, 29.97], [-17.56, 1.22, 29.84], [-14.28, 6.74, 29.68], [-16.57, 0.55, 48.36], [-17.61, 5.42, 48.93], [-16.81, 4.32, 46.99], [-17.67, 2.05, 46.93], [-16.81, 0.86, 45.01], [-17.66, 5.48, 45.04], [-16.82, 4.33, 43.13], [-17.67, 2.05, 43.13], [-16.82, 0.88, 41.23], [-17.67, 5.5, 41.23], [-16.82, 4.33, 39.33], [-17.67, 2.05, 39.33], [-16.82, 0.88, 37.44], [-17.67, 5.5, 37.44], [-16.8, 4.32, 35.55], [-17.66, 2.06, 35.48], [-16.79, 0.84, 33.6], [-17.65, 5.5, 33.64], [-16.57, 4.32, 31.84], [-17.79, 2.2, 31.76], [-13.27, 2.85, 48.36], [-14.3, 0.82, 48.93], [-13.51, 6.62, 46.99], [-14.37, 4.35, 46.93], [-13.5, 3.17, 45.01], [-14.35, 0.88, 45.04], [-13.51, 6.63, 43.13], [-14.37, 4.35, 43.13], [-13.51, 3.18, 41.23], [-14.37, 0.9, 41.23], [-13.51, 6.63, 39.33], [-14.37, 4.35, 39.33], [-13.51, 3.18, 37.44], [-14.37, 0.9, 37.44], [-13.54, 6.55, 35.54], [-14.36, 4.26, 35.52], [-13.46, 2.96, 33.68], [-14.35, 0.7, 33.54], [-13.46, 6.18, 31.75], [-14.22, 3.95, 31.76], [-6.66, 0.55, 48.36], [-7.69, 5.42, 48.93], [-6.9, 4.32, 46.99], [-7.76, 2.05, 46.93], [-6.9, 0.86, 45.01], [-7.74, 5.48, 45.04], [-6.9, 4.33, 43.13], [-7.76, 2.05, 43.13], [-6.9, 0.88, 41.23], [-7.76, 5.5, 41.23], [-6.9, 4.33, 39.33], [-7.76, 2.05, 39.33], [-6.9, 0.88, 37.44], [-7.76, 5.5, 37.44], [-6.89, 4.35, 35.56], [-7.76, 2.07, 35.58], [-6.91, 0.97, 33.66], [-7.75, 5.56, 33.7], [-6.99, 4.38, 31.8], [-7.68, 2.1, 31.76], [-9.96, 5.15, 48.36], [-11.0, 3.12, 48.93], [-10.2, 2.02, 46.99], [-11.06, 6.65, 46.93], [-10.2, 5.47, 45.01], [-11.05, 3.18, 45.04], [-10.21, 2.03, 43.13], [-11.06, 6.66, 43.13], [-10.21, 5.48, 41.23], [-11.06, 3.2, 41.23], [-10.21, 2.03, 39.33], [-11.06, 6.66, 39.33], [-10.21, 5.48, 37.44], [-11.06, 3.2, 37.44], [-10.19, 1.95, 35.57], [-11.08, 6.59, 35.55], [-10.15, 5.28, 33.77], [-11.02, 3.04, 33.64], [-10.05, 1.76, 31.85], [-11.03, 6.41, 31.95], [-3.36, 2.85, 48.36], [-4.39, 0.82, 48.93], [-3.6, 6.62, 46.99], [-4.45, 4.35, 46.93], [-3.59, 3.17, 45.01], [-4.44, 0.88, 45.04], [-3.6, 6.63, 43.13], [-4.45, 4.35, 43.13], [-3.6, 3.18, 41.23], [-4.45, 0.9, 41.23], [-3.6, 6.63, 39.33], [-4.45, 4.35, 39.33], [-3.6, 3.18, 37.44], [-4.45, 0.9, 37.44], [-3.58, 6.69, 35.54], [-4.46, 4.43, 35.57], [-3.59, 3.3, 33.68], [-4.47, 1.06, 33.71], [-3.52, 6.84, 31.9], [-4.52, 4.58, 31.88], [-0.05, 5.15, 48.36], [-1.08, 3.12, 48.93], [-0.29, 2.02, 46.99], [-1.15, 6.65, 46.93], [-0.29, 5.47, 45.01], [-1.13, 3.18, 45.04], [-0.29, 2.03, 43.13], [-1.15, 6.66, 43.13], [-0.29, 5.48, 41.23], [-1.15, 3.2, 41.23], [-0.29, 2.03, 39.33], [-1.15, 6.66, 39.33], [-0.29, 5.48, 37.44], [-1.15, 3.2, 37.44], [-0.29, 2.1, 35.53], [-1.13, 6.74, 35.55], [-0.26, 5.69, 33.6], [-1.18, 3.45, 33.75], [-0.45, 2.37, 31.83], [-1.14, 0.1, 31.81]], "relaxed_positions_A": [[-10.53, 4.9, 7.07], [-9.68, 2.83, 8.0], [-12.76, 4.5, 7.93], [-7.28, 2.27, 7.63], [-9.98, 5.63, 9.42], [-13.17, 1.25, 9.51], [-7.38, 6.01, 9.52], [-10.88, 1.21, 9.51], [-7.33, 2.26, 11.43], [-13.18, 4.69, 11.53], [-9.87, 2.22, 11.59], [-10.64, 4.65, 11.69], [-13.21, 1.11, 13.59], [-9.9, 5.69, 13.59], [-10.68, 0.93, 13.59], [-7.63, 5.68, 13.59], [-10.65, 4.67, 15.49], [-9.88, 2.24, 15.6], [-13.19, 4.66, 15.65], [-7.35, 2.24, 15.76], [-9.91, 5.79, 17.66], [-13.21, 1.21, 17.66], [-7.37, 5.97, 17.66], [-10.93, 1.23, 17.66], [-7.35, 2.24, 19.55], [-13.19, 4.66, 19.67], [-9.88, 2.24, 19.71], [-10.65, 4.67, 19.83], [-13.21, 1.11, 21.72], [-9.9, 5.69, 21.72], [-10.68, 0.93, 21.72], [-7.63, 5.68, 21.72], [-10.65, 4.67, 23.62], [-9.88, 2.24, 23.74], [-13.19, 4.66, 23.78], [-7.35, 2.24, 23.9], [-9.95, 6.04, 25.65], [-13.2, 1.39, 25.84], [-7.4, 5.92, 25.83], [-10.92, 1.47, 25.88], [-7.31, 2.17, 27.69], [-13.27, 5.09, 28.03], [-9.76, 2.8, 27.72], [-10.74, 5.13, 27.98], [-13.4, 2.44, 30.02], [-10.07, 6.19, 29.85], [-10.78, 1.61, 29.66], [-7.78, 5.51, 29.92], [-3.92, 4.9, 7.07], [-3.07, 2.83, 8.0], [-6.15, 4.5, 7.93], [-0.67, 2.27, 7.63], [-3.38, 5.63, 9.42], [-6.56, 1.25, 9.51], [-0.77, 6.01, 9.52], [-4.27, 1.21, 9.51], [-0.72, 2.26, 11.43], [-6.58, 4.69, 11.53], [-3.26, 2.22, 11.59], [-4.03, 4.65, 11.69], [-6.6, 1.11, 13.59], [-3.29, 5.69, 13.59], [-4.07, 0.93, 13.59], [-1.02, 5.68, 13.59], [-4.04, 4.67, 15.49], [-3.27, 2.24, 15.6], [-6.58, 4.66, 15.65], [-0.74, 2.24, 15.76], [-3.3, 5.79, 17.66], [-6.6, 1.21, 17.66], [-0.76, 5.97, 17.66], [-4.32, 1.23, 17.66], [-0.74, 2.24, 19.55], [-6.58, 4.66, 19.67], [-3.27, 2.24, 19.71], [-4.04, 4.67, 19.83], [-6.6, 1.11, 21.72], [-3.29, 5.69, 21.72], [-4.07, 0.93, 21.72], [-1.02, 5.68, 21.72], [-4.04, 4.67, 23.62], [-3.27, 2.24, 23.74], [-6.58, 4.66, 23.78], [-0.74, 2.24, 23.9], [-3.21, 5.65, 25.86], [-6.61, 1.17, 25.77], [-0.68, 5.81, 25.9], [-4.33, 1.03, 25.69], [-0.74, 1.99, 27.59], [-6.56, 4.61, 27.84], [-3.25, 1.75, 27.86], [-4.04, 4.18, 27.8], [-6.55, 0.98, 29.93], [-3.39, 4.69, 29.88], [-4.08, 0.22, 29.71], [-1.19, 3.97, 30.22], [-17.14, 4.9, 7.07], [-16.29, 2.83, 8.0], [-19.37, 4.5, 7.93], [-13.89, 2.27, 7.63], [-16.59, 5.63, 9.42], [-19.78, 1.25, 9.51], [-13.99, 6.01, 9.52], [-17.49, 1.21, 9.51], [-13.94, 2.26, 11.43], [-19.79, 4.69, 11.53], [-16.48, 2.22, 11.59], [-17.25, 4.65, 11.69], [-19.82, 1.11, 13.59], [-16.51, 5.69, 13.59], [-17.29, 0.93, 13.59], [-14.24, 5.68, 13.59], [-17.26, 4.67, 15.49], [-16.49, 2.24, 15.6], [-19.8, 4.66, 15.65], [-13.96, 2.24, 15.76], [-16.51, 5.79, 17.66], [-19.82, 1.21, 17.66], [-13.98, 5.97, 17.66], [-17.54, 1.23, 17.66], [-13.96, 2.24, 19.55], [-19.8, 4.66, 19.67], [-16.49, 2.24, 19.71], [-17.26, 4.67, 19.83], [-19.82, 1.11, 21.72], [-16.51, 5.69, 21.72], [-17.29, 0.93, 21.72], [-14.24, 5.68, 21.72], [-17.26, 4.67, 23.62], [-16.49, 2.24, 23.74], [-19.8, 4.66, 23.78], [-13.96, 2.24, 23.9], [-16.42, 5.91, 25.66], [-19.78, 1.08, 25.7], [-13.9, 6.13, 25.79], [-17.52, 1.32, 25.84], [-14.05, 2.69, 27.52], [-19.78, 4.44, 28.01], [-16.55, 2.6, 27.84], [-17.31, 5.02, 27.92], [-0.35, 0.46, 29.53], [-16.54, 5.93, 29.96], [-17.56, 1.23, 29.84], [-14.28, 6.76, 29.69], [-16.56, 0.55, 48.38], [-17.6, 5.42, 48.94], [-16.8, 4.32, 47.0], [-17.66, 2.05, 46.94], [-16.8, 0.87, 45.02], [-17.64, 5.48, 45.05], [-16.81, 4.33, 43.14], [-17.66, 2.06, 43.14], [-16.81, 0.88, 41.24], [-17.66, 5.51, 41.24], [-16.81, 4.33, 39.35], [-17.66, 2.06, 39.35], [-16.81, 0.88, 37.45], [-17.66, 5.51, 37.45], [-16.8, 4.33, 35.55], [-17.66, 2.05, 35.49], [-16.79, 0.84, 33.6], [-17.65, 5.5, 33.64], [-16.58, 4.32, 31.84], [-17.8, 2.19, 31.76], [-13.26, 2.85, 48.38], [-14.29, 0.82, 48.94], [-13.5, 6.62, 47.0], [-14.36, 4.36, 46.94], [-13.49, 3.17, 45.02], [-14.34, 0.88, 45.05], [-13.5, 6.63, 43.14], [-14.36, 4.36, 43.14], [-13.5, 3.18, 41.24], [-14.36, 0.91, 41.24], [-13.5, 6.63, 39.35], [-14.36, 4.36, 39.35], [-13.5, 3.18, 37.45], [-14.36, 0.91, 37.45], [-13.54, 6.55, 35.54], [-14.36, 4.26, 35.53], [-13.46, 2.96, 33.7], [-14.35, 0.7, 33.55], [-13.46, 6.2, 31.76], [-14.22, 3.96, 31.77], [-6.65, 0.55, 48.38], [-7.68, 5.42, 48.94], [-6.89, 4.32, 47.0], [-7.75, 2.05, 46.94], [-6.89, 0.87, 45.02], [-7.73, 5.48, 45.05], [-6.89, 4.33, 43.14], [-7.75, 2.06, 43.14], [-6.89, 0.88, 41.24], [-7.75, 5.51, 41.24], [-6.89, 4.33, 39.35], [-7.75, 2.06, 39.35], [-6.89, 0.88, 37.45], [-7.75, 5.51, 37.45], [-6.88, 4.35, 35.56], [-7.75, 2.08, 35.59], [-6.92, 0.98, 33.66], [-7.75, 5.57, 33.7], [-7.0, 4.38, 31.8], [-7.7, 2.12, 31.77], [-9.95, 5.15, 48.38], [-10.99, 3.12, 48.94], [-10.19, 2.02, 47.0], [-11.05, 6.66, 46.94], [-10.19, 5.47, 45.02], [-11.04, 3.18, 45.05], [-10.2, 2.03, 43.14], [-11.05, 6.66, 43.14], [-10.2, 5.48, 41.24], [-11.05, 3.21, 41.24], [-10.2, 2.03, 39.35], [-11.05, 6.66, 39.35], [-10.2, 5.48, 37.45], [-11.05, 3.21, 37.45], [-10.19, 1.95, 35.58], [-11.08, 6.59, 35.56], [-10.15, 5.28, 33.78], [-11.02, 3.04, 33.64], [-10.07, 1.76, 31.84], [-11.03, 6.41, 31.96], [-3.34, 2.85, 48.38], [-4.38, 0.82, 48.94], [-3.59, 6.62, 47.0], [-4.44, 4.36, 46.94], [-3.58, 3.17, 45.02], [-4.43, 0.88, 45.05], [-3.59, 6.63, 43.14], [-4.44, 4.36, 43.14], [-3.59, 3.18, 41.24], [-4.44, 0.91, 41.24], [-3.59, 6.63, 39.35], [-4.44, 4.36, 39.35], [-3.59, 3.18, 37.45], [-4.44, 0.91, 37.45], [-3.57, 6.7, 35.54], [-4.45, 4.43, 35.58], [-3.6, 3.3, 33.68], [-4.48, 1.06, 33.71], [-3.52, 6.85, 31.9], [-4.53, 4.58, 31.89], [-0.04, 5.15, 48.38], [-1.07, 3.12, 48.94], [-0.28, 2.02, 47.0], [-1.14, 6.66, 46.94], [-0.28, 5.47, 45.02], [-1.12, 3.18, 45.05], [-0.28, 2.03, 43.14], [-1.14, 6.66, 43.14], [-0.28, 5.48, 41.24], [-1.14, 3.21, 41.24], [-0.28, 2.03, 39.35], [-1.14, 6.66, 39.35], [-0.28, 5.48, 37.45], [-1.14, 3.21, 37.45], [-0.28, 2.1, 35.54], [-1.12, 6.73, 35.56], [-0.26, 5.68, 33.6], [-1.18, 3.45, 33.75], [-0.46, 2.36, 31.83], [-1.14, 0.1, 31.81]], "largest_force_eV_per_A": 0.031}, "notes_on_the_results": {"warnings": ["The joined cell has rearranged, moving an atom of S in AgCd₂GaS₄ by 1.8 Å, and another search could end elsewhere."]}, "run_times": ["structure search with the learned potential PET-MAD and D3 (264 atoms): 921 s on 16 vCPUs (AMD EPYC).", "r²SCAN+rVV10 potentials and edges of a bulk crystal in our DFT code, 2 runs (2 to 16 atoms): 10 to 12 s each on 16 vCPUs (AMD EPYC).", "HSE06 band edges of a bulk crystal in our DFT code, 2 runs (2 to 16 atoms): 4 to 14 s each on 16 vCPUs (AMD EPYC).", "r²SCAN+rVV10 relaxation of a slab in our DFT code, 5 runs (120 to 264 atoms): 68 to 822 s each on 16 vCPUs (AMD EPYC, Intel Xeon).", "r²SCAN+rVV10 single point of a slab in our DFT code, 2 runs (264 atoms): 247 to 659 s each on 60 vCPUs (Intel Xeon).", "r²SCAN+rVV10 single point of a slab in our DFT code, 3 runs (120 to 144 atoms): 120 to 220 s each on 16 vCPUs (Intel Xeon)."]}